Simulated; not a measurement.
{"formula": "BaAuSeF", "space_group": "Cmme", "property": "infrared spectrum", "method": {"name": "r²SCAN, from the harmonic vibrations at Γ and the Born charges", "program": "dft", "known_error": "In our tests of r²SCAN on 200 measured infrared and Raman lines of 41 crystals, half of the frequencies were within 1.6% and nine in ten within 7%, soft ones worst, but no intensity was compared with a measurement."}, "notes": ["By symmetry, the optical modes are 2Ag + B1g + 3B2g + 3B3g, seen in Raman spectra alone; 4B1u + 4B2u + 3B3u, seen in infrared spectra alone; and Au, seen in neither.", "Only a few kinds of bond are examined in naming a mode's motion, so it may also stretch others.", "The lines are at their harmonic, transverse frequencies. Stability away from Γ wasn't calculated. Intensities are areas, averaged over directions and for a mole of the formula as it's written. A relative one has the largest as 100, and is null where symmetry forbids the line. Brackets give the direction of the field that is absorbed. Only the main shares of the kinetic energy are given.", "The values leave out spin–orbit coupling.", "The remaining notes are on the crystal's structure and ground state.", "In our tests on compounds of Rh, Ir, Pd, Pt or Au with oxygen or a halogen, the gap in r²SCAN was typically 30 to 50% narrower than HSE06's, which may itself be too wide.", "With spin–orbit coupling a gap in r²SCAN is usually too narrow, so it needn't be nearer the real one than the gap without."], "caution": "Some of these results are doubtful; see the notes after them.", "structure": {"cell": {"a": 6.34, "b": 6.42, "c": 9.298}, "sites": [["Ba", "4g", 0, 0.25, 0.3456], ["Au", "4c", 0, 0, 0], ["Se", "4g", 0, 0.25, 0.7991], ["F", "4b", 0.25, 0, 0.5]], "relaxed_in": "r²SCAN", "starting_structure": "a guess, made by putting other elements into another crystal's structure, and relaxing or resizing it with learned potentials"}, "values": {"infrared_active_lines": 11, "strongest_line_cm-1": 195, "its_intensity_km_per_mol": 218, "total_intensity_km_per_mol": 806, "highest_polar_longitudinal_frequency_cm-1": 318, "lines": [{"frequency_cm-1": 41, "symmetry": "B3u (∥ a)", "relative_intensity": 0, "raman_active": false, "kinetic_energy": "Au 51%, Ba 42%"}, {"frequency_cm-1": 43, "symmetry": "Au", "relative_intensity": null, "raman_active": false, "kinetic_energy": "Au 100%"}, {"frequency_cm-1": 51, "symmetry": "B1u (∥ c)", "relative_intensity": 0, "raman_active": false, "kinetic_energy": "Au 88%"}, {"frequency_cm-1": 59, "symmetry": "B2g", "relative_intensity": null, "raman_active": true, "kinetic_energy": "Se 56%, Ba 43%"}, {"frequency_cm-1": 59, "symmetry": "B2u (∥ b)", "relative_intensity": 5, "raman_active": false, "kinetic_energy": "Ba 51%, Au 42%"}, {"frequency_cm-1": 68, "symmetry": "B2u (∥ b)", "relative_intensity": 2, "raman_active": false, "kinetic_energy": "Au 73%, Se 20%"}, {"frequency_cm-1": 69, "symmetry": "B1u (∥ c)", "relative_intensity": 16, "raman_active": false, "kinetic_energy": "Ba 61%, Au 25%"}, {"frequency_cm-1": 84, "symmetry": "B3g", "relative_intensity": null, "raman_active": true, "kinetic_energy": "Ba 97%"}, {"frequency_cm-1": 109, "symmetry": "B3u (∥ a)", "relative_intensity": 17, "raman_active": false, "kinetic_energy": "Se 79%"}, {"frequency_cm-1": 111, "symmetry": "B2g", "relative_intensity": null, "raman_active": true, "kinetic_energy": "Ba 56%, Se 44%"}, {"frequency_cm-1": 121, "symmetry": "Ag", "relative_intensity": null, "raman_active": true, "kinetic_energy": "Ba 99%"}, {"frequency_cm-1": 172, "symmetry": "B3g", "relative_intensity": null, "raman_active": true, "kinetic_energy": "Se 98%", "motion": "stretches Au–Se"}, {"frequency_cm-1": 189, "symmetry": "B3u (∥ a)", "relative_intensity": 73, "raman_active": false, "kinetic_energy": "F 87%"}, {"frequency_cm-1": 195, "symmetry": "B2u (∥ b)", "relative_intensity": 100, "raman_active": false, "kinetic_energy": "F 73%"}, {"frequency_cm-1": 200, "symmetry": "B1g", "relative_intensity": null, "raman_active": true, "kinetic_energy": "F 100%"}, {"frequency_cm-1": 203, "symmetry": "Ag", "relative_intensity": null, "raman_active": true, "kinetic_energy": "Se 99%", "motion": "stretches Au–Se"}, {"frequency_cm-1": 207, "symmetry": "B2u (∥ b)", "relative_intensity": 2, "raman_active": false, "kinetic_energy": "Se 52%, Au 32%, F 16%", "motion": "stretches Au–Se"}, {"frequency_cm-1": 209, "symmetry": "B1u (∥ c)", "relative_intensity": 87, "raman_active": false, "kinetic_energy": "Se 36%, Au 33%, F 29%", "motion": "stretches Au–Se"}, {"frequency_cm-1": 228, "symmetry": "B2g", "relative_intensity": null, "raman_active": true, "kinetic_energy": "F 99%"}, {"frequency_cm-1": 231, "symmetry": "B3g", "relative_intensity": null, "raman_active": true, "kinetic_energy": "F 97%"}, {"frequency_cm-1": 261, "symmetry": "B1u (∥ c)", "relative_intensity": 67, "raman_active": false, "kinetic_energy": "F 64%, Se 23%"}]}, "ground_state": {"method": "r²SCAN", "program": "dft", "energy_above_hull_meV_per_atom": 0, "magnetic_order": "none"}, "notes_on_the_results": {"notes": ["The second strongest line, at 209 cm⁻¹, is 87% as strong as the strongest, so a small error could make them change places.", "The Born charges, as means over directions and each element's atoms, are 2.97 for Ba, 0.47 for Au, −1.68 for Se and −1.76 for F. A line's dipole needn't follow from the mean Born charges, since their principal values run from −0.44 to 1.40 for Au, from −2.03 to −1.36 for Se and from −2.28 to −1.47 for F."]}, "run_times": {"this_property": ["r²SCAN DFPT Γ-point phonons, permittivity and Born charges with their ground state (8 atoms, 72 k-points, further k-points of its own for the field's response): 43 s on 16 vCPUs (AMD EPYC)."]}}